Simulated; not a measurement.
{"material": "Pm-3m SrTl(100) on Pnnm In₄Te₃(100)", "family": "metals on semiconductors and insulators", "design": {"substrate": "In4Te3", "film": "SrTl", "fit": 1}, "method": "One abrupt interface between two stoichiometric slabs in vacuum, at 0 K, with the film strained to the substrate. Indices are on the axes of each space group's standard setting. Each crystal was relaxed beforehand in r²SCAN+rVV10 in VASP. The learned potential PET-MAD ranked its faces and endings, and with D3 chose the arrangement, and but for magnetic metals and some other magnets set the film's thinning and inner displacements and each slab's far face, which DFT holds as they are. r²SCAN+rVV10 in our DFT code (PAW, 480 eV, dipole correction) relaxed up to 6 Å on each side of the interface, and the same atoms of each slab alone, for up to three pairs of endings. The values are those of the pair with the highest work of separation less the cost of its two cuts, which is the potential's less what the bare slabs gain in DFT. Band edges are those of the unstrained bulk crystals in HSE06, plus any spin–orbit shift from r²SCAN in VASP, lined up by the atoms' potentials in each slab's middle, and followed to the interface along any field there.", "check_against_measurements": {"summary": "The barriers were compared with published measurements on 249 pairs, whatever face was measured and with a pair's two barriers related by its measured gap, and were 0.45 eV off for electrons and 0.53 for holes (root mean square), with the largest misses on wide gaps. Their differences between two substrates under one metal beat predicting none, though for electrons only narrowly without the gaps of over 5 eV, but those between two metals on one substrate didn't: they were 0.44 eV off against 0.38, though 70% of those measured at 0.2 eV or more had the right sign. The works were compared with those of 62 pairs, mostly from liquid drops on ceramics or glass and then raised by 28% (the median by which the solid metals' calculated surface energies exceed their liquids' measured surface tensions), and were 0.76 J/m² too high on average, most of all on nitrides, SiC and diamond, and their differences were worse than predicting none (1.04 against 0.54 J/m²). The dipole is unchecked. Where two metals' barriers were calculated to differ by 0.65 eV or more, the measured difference was typically a third of that, so a ranking of metals is the calculation's, and may not hold in real contacts. The 25 electron barriers that were calculated at 0.6 eV or less, with 1.5 eV or more for holes, were 0.5 eV too low on average. About a fifth of the library was added after this comparison: most of its magnets, ordered alloys and semimetals, every crystal of over 24 atoms, and those with Pr, Nd or a noble gas. Eleven electron barriers with those metals, seven of them Cr's, were then 0.77 eV off, or 0.43 without Cr on BN, which was 2.2 eV too low. Three more were stopped unfinished.", "properties": {"electron barrier": {"bar": "missed, with an error in a change of substrate of 0.63 eV, against a bar of 0.40 and 1.31 for predicting no change", "least_change_taken_as_resolved": "0.65 eV"}, "hole barrier": {"bar": "missed, with an error in a change of substrate of 0.80 eV, against a bar of 0.40 and 1.71 for predicting no change", "least_change_taken_as_resolved": "0.8 eV"}}, "failed": {"a barrier's change between two metals on one substrate": "an error of 0.44 eV, against a bar of 0.40 and 0.38 for predicting no change", "work of separation": "an error in a change of 1.04 J/m², against a bar of 0.45 and 0.54 for predicting no change"}}, "known_limit": "Against measurements of liquid metals on crystals with a gap, this method's works of separation did worse than predicting no change. They are those of ideal, clean faces, and can be many times the measured ones, above all on diamond, SiC and nitrides.", "warnings": ["Only those faces of In₄Te₃ that have small cells were tried, so it may have one of lower energy.", "Nothing tests how far the two crystals would react in time, or whether this interface could be grown. Other faces, endings or oxygen contents can give very different values."], "caution": "Some of these results are doubtful; see the notes after them.", "substrate": {"formula": "In4Te3", "space_group": "Pnnm", "lattice_lengths_A": [12.834, 15.778, 4.45], "face": "(100)", "cells_in_the_ending": 1, "outer_planes_before_relaxing": "In₂Te₃, In at 0.7 Å, In at 1.7 Å, In at 2.3 Å", "on_the_relaxed_bare_face": "each element's outermost atom lies at a depth of 0.0 Å for Te and 1.2 Å for In", "hse06_gap_eV": 0.47, "r2scan_rvv10_gap_without_spin_orbit_coupling_eV": 0.36, "spin_orbit_coupling_included": true, "bare_ionisation_energy_eV": 5.19, "bare_electron_affinity_eV": 4.72}, "film": {"formula": "SrTl", "space_group": "Pm-3m", "lattice_lengths_A": [4.033, 4.033, 4.033], "face": "(100)", "cells_in_the_ending": 1, "outer_planes_before_relaxing": "Sr, Tl at 2.0 Å", "on_the_relaxed_bare_face": "each element's outermost atom lies at a depth of 0.0 Å for Sr and 1.9 Å for Tl", "note": "The lattice lengths are the unstrained crystal's, and the bare levels the strained film's.", "bare_work_function_eV": 2.85}, "fit": "9 cells of SrTl(100) on 2 of In₄Te₃(100), with [012] along [001], in 140.4 Å² and 166 atoms; the film is strained by +0.8% and −4.9% in the plane and +2.3% along its normal", "values": {"electron_barrier_eV": 0.01, "hole_barrier_eV": 0.45, "work_of_separation_J_per_m2": 1.55, "shortest_distance_across_A": 3.19, "interface_dipole_eV": -1.88}, "standard_errors": {"electron_barrier_eV": 0.2, "hole_barrier_eV": 0.2, "interface_dipole_eV": 0.2}, "definitions": {"electron_barrier_eV": "The substrate's conduction edge less the Fermi level.", "hole_barrier_eV": "The Fermi level less the substrate's valence edge.", "work_of_separation_J_per_m2": "The energy to part the interface into two relaxed slabs, with the film still strained.", "shortest_distance_across_A": "The shortest distance between an atom of the substrate and one of the film.", "interface_dipole_eV": "How far joining raises the film's levels against the substrate's, from where a common vacuum level puts them.", "standard_errors": "Rough allowances for tied endings, a field in a slab, charge in r²SCAN's bands or a semimetal's gap on the k-mesh. They aren't statistical, and leave out the method's own error."}, "search": ["the learned potential PET-MAD, with D3's dispersion, relaxed 32 placings of 4 pairs of endings, and has a work of separation of 1.58 J/m² for this one", "In₄Te₃ ends, before relaxing and in one cell of its face, in In₂Te₃, In at 0.7 Å, In at 1.7 Å, In at 2.3 Å", "SrTl ends, before relaxing and in one cell of its face, in Sr, Tl at 2.0 Å"], "other_endings": ["in the same DFT with In₄Te₃ ending in In, In at 1.0 Å, In₂Te₃ at 1.5 Å, which ranks 0.35 J/m² behind: electron barrier 0.00 eV, hole barrier 0.47 eV, dipole −1.39 eV and work of separation 1.22 J/m², with a bare ionisation energy of 4.70 eV for In₄Te₃ and Sr–Te nearest across (its joined cell's furthest atom, of Te, moved 1.84 Å; less sure, for charge in r²SCAN's own bands, states deep in a bare slab's gap, a rearranged joined cell and a rearranged bare slab)", "in the same DFT with SrTl ending in Tl, Sr at 2.0 Å, which ranks 0.67 J/m² behind: electron barrier 0.08 eV, hole barrier 0.39 eV, dipole −0.80 eV and work of separation 0.86 J/m², with a bare work function of 4.00 eV for SrTl and Tl–In nearest across (its joined cell's furthest atom, of Tl, moved 1.58 Å; less sure, for charge in r²SCAN's own bands, a rearranged joined cell, a rearranged bare slab and a slab that may have changed form)"], "bonding": "shortest distance across 3.19 Å (Sr–Te, the film's atom first); contacts within 1.17 times their covalent radii and 0.7 Å of both atoms' shortest: Sr–Te 14.2 per nm² at 3.19–3.65 Å, Sr–In 10.7 per nm² at 3.25–3.71 Å", "structure": {"cell_A": [[-8.9, 0.0, 0.0], [-4.45, -15.778, 0.0], [0.0, 0.0, 50.4]], "symbols": "In Te In Te Te In In In In Te Te In Te In In Te In Te Te In In In In Te Te In Te In In Te In Te Te In In In In Te Te In Te In In Te In Te Te In In In In Te Te In Te In In Te In Te Te In In In In Te Te In Te In In Te In Te Te In In In In Te Te In Te In In Te In Te Te In In In In Te Te In Te In In Te In Te Te In In In In Te Te In Te In Tl Sr Tl Sr Tl Sr Tl Sr Tl Sr Tl Sr Tl Sr Tl Sr Tl Sr Tl Sr Tl Sr Tl Sr Tl Sr Tl Sr Tl Sr Tl Sr Tl Sr Tl Sr Tl Sr Tl Sr Tl Sr Tl Sr Tl Sr Tl Sr Tl Sr Tl Sr Tl Sr", "substrate_atoms": 112, "positions_from_the_learned_potential_A": [[-6.69, -13.08, 8.07], [-8.95, -9.21, 7.27], [-6.74, -7.52, 8.04], [-8.89, -14.32, 6.87], [-8.88, -3.78, 7.31], [-6.14, -1.11, 8.07], [-6.65, -4.79, 8.79], [-6.22, -10.6, 9.33], [-6.52, -14.33, 10.84], [-8.78, -12.11, 11.11], [-8.88, -1.48, 11.12], [-6.71, -8.52, 11.21], [-8.91, -6.73, 11.28], [-6.66, -3.42, 11.27], [-8.9, -11.28, 13.75], [-6.67, -14.57, 13.83], [-8.9, -0.58, 13.87], [-6.67, -9.41, 13.94], [-6.67, -4.33, 13.99], [-8.9, -6.75, 14.4], [-8.9, -2.9, 15.42], [-8.9, -12.88, 16.06], [-8.9, -9.02, 17.08], [-6.67, -11.44, 17.49], [-6.67, -6.37, 17.54], [-8.9, -15.2, 17.61], [-6.67, -1.21, 17.65], [-8.9, -4.5, 17.73], [-6.67, -12.39, 20.17], [-8.9, -9.1, 20.25], [-6.67, -7.31, 20.28], [-8.9, -14.26, 20.36], [-8.9, -3.56, 20.4], [-6.67, -1.13, 20.82], [-6.67, -4.99, 21.84], [-6.67, -10.79, 22.48], [-6.67, -14.64, 23.5], [-8.9, -12.22, 23.91], [-8.9, -1.52, 23.96], [-6.67, -8.47, 24.03], [-8.9, -6.68, 24.07], [-6.67, -3.39, 24.15], [-8.86, -11.45, 26.7], [-6.7, -14.63, 26.87], [-8.92, -0.8, 26.75], [-6.66, -9.45, 26.79], [-6.67, -4.13, 26.88], [-8.84, -6.19, 26.97], [-9.1, -2.84, 28.64], [-8.84, -13.37, 28.89], [-8.79, -8.38, 28.88], [-7.85, -11.65, 31.36], [-6.46, -7.01, 30.75], [-10.15, -14.77, 31.09], [-6.68, -1.57, 30.35], [-8.46, -4.5, 30.81], [-11.14, -13.08, 8.07], [-4.5, -9.21, 7.27], [-2.29, -7.52, 8.04], [-4.44, -14.32, 6.87], [-4.43, -3.78, 7.31], [-1.69, -1.11, 8.07], [-2.2, -4.79, 8.79], [-10.67, -10.6, 9.33], [-10.97, -14.33, 10.84], [-4.33, -12.11, 11.11], [-4.43, -1.48, 11.12], [-11.16, -8.52, 11.21], [-4.46, -6.73, 11.28], [-2.21, -3.42, 11.27], [-4.45, -11.28, 13.75], [-11.12, -14.57, 13.83], [-4.45, -0.58, 13.87], [-11.12, -9.41, 13.94], [-2.22, -4.33, 13.99], [-4.45, -6.75, 14.4], [-4.45, -2.9, 15.42], [-4.45, -12.88, 16.06], [-4.45, -9.02, 17.08], [-11.12, -11.44, 17.49], [-2.22, -6.37, 17.54], [-4.45, -15.2, 17.61], [-2.22, -1.21, 17.65], [-4.45, -4.5, 17.73], [-11.12, -12.39, 20.17], [-4.45, -9.1, 20.25], [-2.22, -7.31, 20.28], [-4.45, -14.26, 20.36], [-4.45, -3.56, 20.4], [-2.22, -1.13, 20.82], [-2.22, -4.99, 21.84], [-11.12, -10.79, 22.48], [-11.12, -14.64, 23.5], [-4.45, -12.22, 23.91], [-4.45, -1.52, 23.96], [-11.12, -8.47, 24.03], [-4.45, -6.68, 24.07], [-2.22, -3.39, 24.15], [-4.4, -11.3, 26.62], [-11.17, -14.71, 26.72], [-4.47, -0.85, 26.83], [-11.04, -9.45, 26.75], [-2.24, -4.29, 26.83], [-4.53, -6.35, 27.06], [-4.38, -2.91, 28.85], [-4.45, -13.36, 28.54], [-4.18, -8.5, 29.15], [-3.1, -10.44, 31.43], [-2.06, -6.47, 30.64], [-3.93, -13.46, 31.33], [-2.12, -1.65, 31.09], [-4.45, -4.75, 31.04], [-2.19, -1.18, 43.53], [-8.37, -0.3, 41.5], [-2.2, -1.17, 39.51], [-8.42, -0.31, 37.47], [-2.08, -1.2, 35.3], [-8.41, -0.7, 32.91], [-4.17, -4.69, 43.53], [-1.45, -3.8, 41.5], [-4.17, -4.68, 39.51], [-1.41, -3.89, 37.32], [-4.26, -4.65, 35.4], [-1.68, -4.15, 33.3], [-7.63, -2.93, 43.53], [-4.91, -2.05, 41.5], [-7.63, -2.93, 39.51], [-4.84, -2.02, 37.39], [-7.49, -2.78, 35.4], [-4.79, -2.0, 33.05], [-6.14, -8.19, 43.53], [-3.43, -7.31, 41.5], [-6.15, -8.19, 39.51], [-3.52, -7.32, 37.34], [-6.64, -8.37, 35.28], [-3.83, -7.57, 33.18], [-9.6, -6.44, 43.53], [-6.89, -5.56, 41.5], [-9.61, -6.43, 39.51], [-6.93, -5.59, 37.43], [-9.66, -6.88, 35.2], [-6.95, -5.49, 33.58], [-8.12, -11.7, 43.53], [-5.41, -10.82, 41.5], [-8.13, -11.69, 39.51], [-5.31, -10.83, 37.35], [-8.17, -11.3, 35.52], [-5.51, -10.99, 33.41], [-11.58, -9.94, 43.53], [-8.87, -9.06, 41.5], [-11.59, -9.94, 39.51], [-8.88, -9.02, 37.68], [-11.19, -9.81, 35.38], [-9.03, -8.78, 32.23], [-10.1, -15.2, 43.53], [-7.39, -14.32, 41.5], [-10.11, -15.2, 39.51], [-7.41, -14.25, 37.15], [-10.35, -15.37, 35.22], [-7.11, -14.51, 32.64], [-4.66, -13.45, 43.53], [-10.85, -12.57, 41.5], [-4.67, -13.45, 39.51], [-10.88, -12.61, 37.38], [-4.5, -13.73, 35.07], [-10.41, -12.49, 33.4]], "relaxed_positions_A": [[-6.69, -13.08, 8.07], [-8.95, -9.21, 7.27], [-6.74, -7.52, 8.04], [-8.89, -14.32, 6.87], [-8.88, -3.78, 7.31], [-6.14, -1.11, 8.07], [-6.65, -4.79, 8.79], [-6.22, -10.6, 9.33], [-6.52, -14.33, 10.84], [-8.78, -12.11, 11.11], [-8.88, -1.48, 11.12], [-6.71, -8.52, 11.21], [-8.91, -6.73, 11.28], [-6.66, -3.42, 11.27], [-8.9, -11.28, 13.75], [-6.67, -14.57, 13.83], [-8.9, -0.58, 13.87], [-6.67, -9.41, 13.94], [-6.67, -4.33, 13.99], [-8.9, -6.75, 14.4], [-8.9, -2.9, 15.42], [-8.9, -12.88, 16.06], [-8.9, -9.02, 17.08], [-6.67, -11.44, 17.49], [-6.67, -6.37, 17.54], [-8.9, -15.2, 17.61], [-6.67, -1.21, 17.65], [-8.9, -4.5, 17.73], [-6.67, -12.39, 20.17], [-8.9, -9.1, 20.25], [-6.67, -7.31, 20.28], [-8.9, -14.26, 20.36], [-8.9, -3.56, 20.4], [-6.67, -1.13, 20.82], [-6.67, -4.99, 21.84], [-6.67, -10.79, 22.48], [-6.67, -14.64, 23.5], [-8.9, -12.22, 23.91], [-8.9, -1.52, 23.96], [-6.67, -8.47, 24.03], [-8.9, -6.68, 24.07], [-6.67, -3.39, 24.15], [-8.87, -11.48, 26.7], [-6.68, -14.59, 26.8], [-8.94, -0.77, 26.75], [-6.68, -9.46, 26.76], [-6.67, -4.13, 26.87], [-8.83, -6.2, 26.99], [-9.09, -2.83, 28.62], [-8.93, -13.32, 28.95], [-8.87, -8.43, 28.89], [-7.83, -11.61, 31.32], [-6.47, -6.98, 30.77], [-10.13, -14.78, 31.14], [-6.7, -1.54, 30.39], [-8.49, -4.49, 30.83], [-11.14, -13.08, 8.07], [-4.5, -9.21, 7.27], [-2.29, -7.52, 8.04], [-4.44, -14.32, 6.87], [-4.43, -3.78, 7.31], [-1.69, -1.11, 8.07], [-2.2, -4.79, 8.79], [-10.67, -10.6, 9.33], [-10.97, -14.33, 10.84], [-4.33, -12.11, 11.11], [-4.43, -1.48, 11.12], [-11.16, -8.52, 11.21], [-4.46, -6.73, 11.28], [-2.21, -3.42, 11.27], [-4.45, -11.28, 13.75], [-11.12, -14.57, 13.83], [-4.45, -0.58, 13.87], [-11.12, -9.41, 13.94], [-2.22, -4.33, 13.99], [-4.45, -6.75, 14.4], [-4.45, -2.9, 15.42], [-4.45, -12.88, 16.06], [-4.45, -9.02, 17.08], [-11.12, -11.44, 17.49], [-2.22, -6.37, 17.54], [-4.45, -15.2, 17.61], [-2.22, -1.21, 17.65], [-4.45, -4.5, 17.73], [-11.12, -12.39, 20.17], [-4.45, -9.1, 20.25], [-2.22, -7.31, 20.28], [-4.45, -14.26, 20.36], [-4.45, -3.56, 20.4], [-2.22, -1.13, 20.82], [-2.22, -4.99, 21.84], [-11.12, -10.79, 22.48], [-11.12, -14.64, 23.5], [-4.45, -12.22, 23.91], [-4.45, -1.52, 23.96], [-11.12, -8.47, 24.03], [-4.45, -6.68, 24.07], [-2.22, -3.39, 24.15], [-4.42, -11.3, 26.61], [-11.18, -14.69, 26.7], [-4.45, -0.82, 26.86], [-11.04, -9.45, 26.72], [-2.23, -4.31, 26.81], [-4.53, -6.35, 27.1], [-4.36, -2.86, 28.87], [-4.44, -13.34, 28.56], [-4.29, -8.63, 29.14], [-3.05, -10.44, 31.55], [-2.07, -6.44, 30.68], [-3.89, -13.45, 31.35], [-2.11, -1.64, 31.16], [-4.46, -4.72, 31.07], [-2.19, -1.2, 43.47], [-8.38, -0.32, 41.44], [-2.2, -1.19, 39.45], [-8.41, -0.32, 37.49], [-2.1, -1.19, 35.37], [-8.41, -0.7, 32.98], [-4.17, -4.7, 43.47], [-1.45, -3.82, 41.44], [-4.18, -4.7, 39.45], [-1.41, -3.9, 37.33], [-4.26, -4.66, 35.43], [-1.69, -4.16, 33.33], [-7.63, -2.95, 43.47], [-4.92, -2.07, 41.44], [-7.64, -2.95, 39.45], [-4.84, -2.05, 37.42], [-7.49, -2.78, 35.45], [-4.79, -1.94, 33.11], [-6.15, -8.21, 43.47], [-3.43, -7.33, 41.44], [-6.15, -8.21, 39.45], [-3.52, -7.32, 37.34], [-6.59, -8.39, 35.3], [-3.82, -7.6, 33.21], [-9.61, -6.46, 43.47], [-6.89, -5.58, 41.44], [-9.61, -6.45, 39.45], [-6.94, -5.61, 37.43], [-9.68, -6.85, 35.23], [-6.94, -5.48, 33.61], [-8.12, -11.72, 43.47], [-5.41, -10.84, 41.44], [-8.13, -11.71, 39.45], [-5.31, -10.85, 37.37], [-8.14, -11.41, 35.59], [-5.54, -11.02, 33.46], [-11.58, -9.96, 43.47], [-8.87, -9.08, 41.44], [-11.59, -9.96, 39.45], [-8.89, -9.05, 37.63], [-11.3, -9.87, 35.46], [-9.02, -8.76, 32.26], [-10.1, -15.22, 43.47], [-7.39, -14.34, 41.44], [-10.11, -15.22, 39.45], [-7.4, -14.28, 37.2], [-10.32, -15.38, 35.33], [-7.1, -14.47, 32.65], [-4.66, -13.47, 43.47], [-10.85, -12.59, 41.44], [-4.67, -13.47, 39.45], [-10.87, -12.63, 37.42], [-4.48, -13.7, 35.17], [-10.36, -12.51, 33.46]], "largest_force_eV_per_A": 0.018}, "notes_on_the_results": {"warnings": ["The Fermi level has reached r²SCAN's own conduction band, whose carriers hold it back, so the barriers are less sure. The edges are read just behind the relaxed atoms.", "The joined cell has rearranged, moving an atom of In in In₄Te₃ by 2.0 Å, and another search could end elsewhere.", "The crystals have begun to react or mix, and the values include that. These atoms have lost at least half of their shortest bonds to their own crystal, and are bonded to the other: 2 Te of In₄Te₃ (from In to Sr)."]}, "run_times": ["structure search with the learned potential PET-MAD and D3 (166 atoms): 402 s on 16 vCPUs (AMD EPYC).", "r²SCAN+rVV10 potentials and edges of a bulk crystal in our DFT code (28 atoms): 22 s on 16 vCPUs (Intel Xeon).", "HSE06 band edges of a bulk crystal in our DFT code (28 atoms): 15 s on 60 vCPUs (AMD EPYC).", "r²SCAN+rVV10 relaxation of a slab in our DFT code, 5 runs (112 to 166 atoms): 291 to 1,495 s each on 16 vCPUs (AMD EPYC, Intel Xeon).", "r²SCAN+rVV10 single point of a slab in our DFT code, 3 runs (166 atoms): 202 to 368 s each on 60 vCPUs (AMD EPYC, Intel Xeon).", "r²SCAN+rVV10 single point of a slab in our DFT code, 2 runs (112 atoms): 182 to 294 s each on 16 vCPUs (AMD EPYC, Intel Xeon).", "r²SCAN+rVV10 relaxation of a slab in our DFT code, 2 runs (54 atoms): 180 to 351 s each on 16 vCPUs (Intel Xeon).", "r²SCAN+rVV10 single point of a slab in our DFT code, 2 runs (54 atoms): 147 to 210 s each on 16 vCPUs (Intel Xeon)."]}